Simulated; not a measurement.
{"formula": "NiSiSb", "space_group": "P2_1/c", "property": "orbital make-up of the electronic states", "method": {"name": "r²SCAN, with Löwdin's projections of the states", "program": "our DFT code", "known_error": "In our tests on 61 crystals, our DFT code and VASP agreed within 0.05 eV on a centre and 1 point on a share nine times in ten, but another choice of orbitals often changes a share by 10 to 60% of itself, and typically moves a centre by 0.1 eV, or by 0.3 for an early metal's d and 0.7 for a metal's p."}, "notes": ["Our DFT code projects the states on free atoms' orbitals, made orthogonal by Löwdin's method, and our own script averages over energy, so counts and shares are approximate.", "A shell's centre is the mean energy of the middle 80% of its filled states, over all its element's atoms, and its marks are the means around their 10% and 90% points. Its count includes its share of the bonds, so a formally empty shell has one too.", "Energies are from the Fermi level, and states are counted down to −12 eV, or −17 for Si 3p, Sb 5s and Sb 5p. A shell may have gaps between its marks, so its centre is a mean and needn't be a level. Weight in a distant band can pull a mark far out, and the centre too.", "Densities of states are of both spins, and are converged to about 5%, except beside narrow peaks and in dips. Those at the Fermi level are averaged over about 0.1 eV, so beside a steep edge they take in its tail.", "The rest of the states lies in shells that aren't named, such as most elements' outer s, or in no orbital, as between the atoms. Most metals' empty p shells aren't projected on, so their neighbours' counts and shares take in part of that weight.", "These states are calculated without spin–orbit coupling, which would split Sb 5p."], "caution": "The crystal's structure or ground state is in some doubt; see the notes after the results.", "structure": {"cell": {"a": 6.242, "b": 6.098, "c": 6.215, "beta": 119.95}, "sites": [["Ni", "4e", 0.21, 0.0116, -0.0032], ["Si", "4e", 0.1475, 0.1485, 0.3078], ["Sb", "4e", 0.3412, 0.6228, 0.1884]], "relaxed_in": "r²SCAN", "starting_structure": "a guess, made by putting other elements into a known structure and scaling its cell"}, "values": {"filled_shells": {"Ni 3d": {"electrons_per_atom": 8.8, "centre_eV": -2.87, "lower_mark_eV": -4.3, "upper_mark_eV": -1.8}, "Si 3p": {"electrons_per_atom": 2.7, "centre_eV": -3.83, "lower_mark_eV": -8.9, "upper_mark_eV": -1.0}, "Sb 5s": {"electrons_per_atom": 1.7, "centre_eV": -9.56, "lower_mark_eV": -12.1, "upper_mark_eV": -4.3}, "Sb 5p": {"electrons_per_atom": 3.3, "centre_eV": -3.7, "lower_mark_eV": -8.2, "upper_mark_eV": -0.9}}, "states_at_the_fermi_level_per_eV_per_atom": 0.11, "mean_states_per_eV_per_atom_in_ranges_from_the_fermi_level": {"−1.5 to 0 eV": 0.39, "−0.3 to 0 eV": 0.16, "0 to 0.3 eV": 0.17, "0 to 1.5 eV": 0.39}, "shares_at_the_fermi_level_percent": {"Sb 5p": 30, "Ni 3d": 28, "Si 3p": 25, "Sb 5s": 4, "the rest": 13}, "states_at_the_fermi_level_per_eV_per_atom_of_its_element": {"Ni 3d": 0.097, "Si 3p": 0.085, "Sb 5s": 0.014, "Sb 5p": 0.1}}, "ground_state": {"method": "r²SCAN", "program": "our DFT code", "energy_above_hull_meV_per_atom": 181, "magnetic_order": "none"}, "notes_on_the_results": {"notes": ["Within 1.5 eV of the Fermi level the density of states, per eV and atom and averaged over about 0.1 eV, is highest (0.62) at the lower end of that range. Within 1.5 eV of the Fermi level it is lowest (0.097) at −0.05 eV.", "The remaining notes are on the crystal's structure and ground state.", "Another structure of this formula, one built by analogy with a form of PtSiSb, in space group Pbca, lies 12 meV per atom below the crystal."]}, "run_times": {"this_property": ["Our DFT code, r²SCAN single point with density of states (12 atoms, 294 k-points, 1,584-point k-mesh for the density of states): 43 s on 16 vCPUs (AMD EPYC)."]}}